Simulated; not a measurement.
{"material": "amorphous Si₅₀Sr₄₁Ti₉ oxide", "family": "silicate, aluminate and oxynitride glasses", "design": {"Al": 0, "Mg": 0, "Sr": 41, "La": 0, "Y": 0, "Sc": 0, "Ta": 0, "Ti": 9, "nitrogen": 0}, "nominal_atomic_percent": {"Si": 19.3, "Sr": 15.83, "Ti": 3.48, "O": 61.39}, "method": "One small cell of this glass, which a learned potential quenched from the melt. r²SCAN in the DFT code relaxed the atoms without spin, in a cell whose volume the potential had set, and HSE06 was run on the result. A gap lies between a cell's highest filled and lowest empty levels at Γ, so tail and defect states count. The formation energy is from the elements' crystals and O₂ and N₂ molecules, with no correction. The quench is many orders of magnitude faster than any real melt's, and the glass has no hydrogen or pores, so a deposited film may be denser or lighter. This composition may crystallise or unmix when it is really melted.", "check_against_measurements": "None of these values has been checked against measurements.", "atoms_in_the_cell": {"O": 48, "Si": 15, "Sr": 12, "Ti": 3}, "shows_crystalline_order": false, "formation_energy_ev_per_atom": -3.149, "r2scan_gap_ev": 3.347, "hse06_gap_ev": 4.759, "relaxation": {"converged": true, "steps": 9, "energy_change_ev": -0.188, "largest_force_left_ev_per_angstrom": 0.044}, "structure_from_the_learned_potential": {"cubic_cell_side_angstrom": 10.502, "positions_angstrom": {"O": [[2.882, 4.775, 9.004], [3.883, 4.339, 3.998], [5.463, 0.435, 0.512], [3.982, 1.655, 2.401], [9.1, 3.971, 0.981], [7.85, 8.49, 0.284], [9.042, 7.601, 8.514], [3.838, 9.836, 4.297], [0.78, 5.539, 1.882], [3.016, 9.94, 0.593], [0.815, 8.855, 3.668], [9.92, 3.558, 8.869], [3.857, 5.682, 1.794], [0.845, 0.098, 9.759], [9.502, 6.38, 0.16], [4.842, 8.568, 9.877], [3.746, 7.031, 4.035], [8.783, 9.812, 3.635], [0.624, 2.263, 6.605], [7.721, 4.02, 6.97], [7.102, 6.216, 9.475], [6.191, 1.393, 4.258], [1.699, 8.012, 10.011], [0.998, 2.327, 0.533], [3.994, 2.688, 0.022], [8.658, 7.812, 5.926], [1.55, 3.37, 4.419], [9.423, 3.055, 4.947], [6.032, 8.984, 7.566], [6.659, 1.6, 7.552], [5.984, 8.291, 4.864], [9.134, 10.006, 7.391], [10.363, 5.172, 6.61], [5.305, 4.013, 8.007], [9.141, 1.506, 10.436], [6.161, 2.888, 1.478], [6.072, 5.688, 3.37], [7.389, 3.241, 9.484], [0.036, 0.095, 1.779], [0.45, 0.881, 4.261], [4.935, 8.701, 2.003], [3.532, 2.023, 5.35], [3.63, 8.36, 6.262], [2.946, 9.829, 8.381], [3.137, 4.422, 6.48], [0.564, 8.085, 6.909], [4.52, 6.48, 7.811], [8.836, 5.889, 2.795]], "Si": [[8.919, 3.119, 10.087], [9.718, 5.461, 1.516], [8.258, 7.211, 9.933], [3.043, 3.548, 5.128], [2.107, 9.527, 9.757], [0.149, 0.994, 0.465], [10.32, 10.094, 3.328], [0.364, 2.338, 4.986], [9.511, 8.462, 7.159], [3.936, 4.966, 7.821], [4.629, 9.502, 0.677], [4.95, 1.933, 1.066], [6.724, 3.13, 7.94], [4.397, 8.36, 4.82], [4.487, 5.73, 3.28]], "Sr": [[2.373, 3.69, 1.827], [7.384, 10.399, 9.258], [2.147, 2.411, 8.888], [5.452, 4.867, 0.068], [10.404, 6.71, 4.662], [6.905, 6.563, 6.951], [7.221, 7.96, 2.725], [2.298, 7.69, 1.909], [1.798, 9.951, 6.055], [7.43, 3.607, 3.377], [7.372, 10.242, 5.693], [0.788, 6.233, 8.732]], "Ti": [[4.509, 1.052, 4.05], [4.441, 8.457, 8.017], [9.618, 3.675, 6.926]]}}, "structure_relaxed_by_dft": {"cubic_cell_side_angstrom": 10.502, "positions_angstrom": {"O": [[2.866, 4.707, 8.978], [3.84, 4.358, 3.955], [5.503, 0.472, 0.598], [3.979, 1.673, 2.436], [9.095, 3.985, 0.953], [7.898, 8.475, 0.282], [9.019, 7.543, 8.476], [3.763, 9.835, 4.313], [0.758, 5.518, 1.936], [3.018, 9.986, 0.554], [0.777, 8.864, 3.635], [9.848, 3.624, 8.846], [3.838, 5.71, 1.786], [0.815, 0.044, 9.744], [9.567, 6.403, 0.165], [4.903, 8.72, 9.831], [3.73, 7.055, 4.034], [8.784, 9.889, 3.62], [0.611, 2.27, 6.649], [7.692, 3.949, 6.97], [7.135, 6.178, 9.531], [6.11, 1.334, 4.261], [1.778, 7.995, 9.951], [1.07, 2.318, 0.431], [4.059, 2.705, 0.064], [8.643, 7.799, 5.896], [1.53, 3.39, 4.461], [9.415, 3.022, 4.963], [6.063, 8.887, 7.533], [6.593, 1.537, 7.561], [5.957, 8.345, 4.814], [9.141, 9.964, 7.38], [10.279, 5.162, 6.599], [5.271, 3.949, 7.988], [9.163, 1.522, 10.404], [6.178, 2.939, 1.567], [6.04, 5.701, 3.382], [7.346, 3.19, 9.482], [0.058, 0.176, 1.782], [0.483, 0.887, 4.296], [4.883, 8.694, 1.968], [3.555, 2.099, 5.416], [3.646, 8.35, 6.291], [2.944, 9.894, 8.362], [3.156, 4.541, 6.436], [0.547, 8.024, 6.889], [4.562, 6.446, 7.88], [8.797, 5.899, 2.76]], "Si": [[8.887, 3.129, 10.069], [9.711, 5.468, 1.51], [8.296, 7.193, 9.935], [3.036, 3.6, 5.129], [2.12, 9.528, 9.728], [0.172, 1.012, 0.414], [10.32, 10.134, 3.315], [0.369, 2.33, 5.033], [9.497, 8.424, 7.138], [3.94, 4.952, 7.828], [4.629, 9.561, 0.68], [4.992, 1.962, 1.139], [6.69, 3.062, 7.94], [4.379, 8.381, 4.829], [4.461, 5.759, 3.271]], "Sr": [[2.354, 3.689, 1.831], [7.386, 10.35, 9.269], [2.377, 2.243, 8.884], [5.467, 4.874, 0.115], [10.408, 6.711, 4.619], [6.972, 6.488, 7.01], [7.199, 8.007, 2.701], [2.328, 7.745, 1.889], [1.756, 9.907, 6.086], [7.43, 3.652, 3.417], [7.388, 10.227, 5.663], [0.794, 6.207, 8.718]], "Ti": [[4.439, 1.056, 4.092], [4.484, 8.427, 8.026], [9.595, 3.651, 6.932]]}}, "run_times": ["a learned potential's quench at 7 K/ps in LAMMPS, 4 melts to a run, 4 runs (399 atoms): 3,502 to 3,577 s each on 4 vCPUs (AMD EPYC).", "a learned potential's quench of 6 small cells in LAMMPS (80 atoms): 230 s on 4 vCPUs (AMD EPYC).", "r²SCAN relaxation, 6 runs (78 to 80 atoms): 44 to 105 s each on 16 vCPUs (AMD EPYC, Intel Xeon).", "r²SCAN single point, 6 runs (78 to 80 atoms): 7 to 32 s each on 16 vCPUs (AMD EPYC, Intel Xeon).", "HSE06 single point, 6 runs (78 to 80 atoms): 30 to 125 s each on 16 vCPUs (AMD EPYC, Intel Xeon)."]}